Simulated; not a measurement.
{"material": "amorphous Si₇₇La₁₆Ti₇ oxynitride with 20% N", "family": "silicate, aluminate and oxynitride glasses", "design": {"Al": 0, "Mg": 0, "Sr": 0, "La": 16, "Y": 0, "Sc": 0, "Ta": 0, "Ti": 7, "nitrogen": 20}, "nominal_atomic_percent": {"Si": 28.05, "La": 5.83, "Ti": 2.55, "O": 50.86, "N": 12.71}, "method": "One small cell of this glass, which a learned potential quenched from the melt. r²SCAN in the DFT code relaxed the atoms without spin, in a cell whose volume the potential had set, and HSE06 was run on the result. A gap lies between a cell's highest filled and lowest empty levels at Γ, so tail and defect states count. The formation energy is from the elements' crystals and O₂ and N₂ molecules, with no correction. The quench is many orders of magnitude faster than any real melt's, and the glass has no hydrogen or pores, so a deposited film may be denser or lighter. This composition may crystallise, unmix or lose nitrogen when it is really melted.", "check_against_measurements": "None of these values has been checked against measurements.", "atoms_in_the_cell": {"La": 5, "N": 11, "O": 41, "Si": 23, "Ti": 2}, "shows_crystalline_order": false, "formation_energy_ev_per_atom": -2.601, "r2scan_gap_ev": 2.635, "hse06_gap_ev": 3.775, "relaxation": {"converged": true, "steps": 16, "energy_change_ev": -0.196, "largest_force_left_ev_per_angstrom": 0.036}, "structure_from_the_learned_potential": {"cubic_cell_side_angstrom": 10.485, "positions_angstrom": {"La": [[10.474, 0.727, 8.606], [6.352, 3.338, 7.863], [10.054, 8.416, 6.402], [6.375, 9.693, 0.308], [2.077, 5.195, 8.192]], "N": [[3.673, 7.435, 3.79], [3.548, 5.718, 1.916], [2.416, 6.986, 6.306], [5.236, 3.92, 1.854], [2.464, 8.759, 1.876], [8.421, 6.715, 8.071], [10.409, 5.015, 7.255], [8.06, 0.224, 1.729], [4.809, 7.96, 0.82], [1.26, 5.68, 3.925], [4.607, 7.581, 8.284]], "O": [[9.741, 8.904, 8.685], [9.43, 5.716, 1.896], [3.853, 3.642, 7.698], [6.217, 1.596, 3.077], [7.005, 8.676, 8.845], [9.048, 7.603, 4.046], [1.098, 3.448, 5.385], [2.552, 7.343, 9.998], [0.385, 7.684, 0.871], [3.706, 9.451, 6.541], [5.075, 5.194, 4.358], [4.635, 5.606, 9.915], [6.941, 1.758, 6.417], [3.166, 3.634, 3.735], [1.186, 10.161, 6.625], [7.124, 9.66, 3.949], [3.287, 3.558, 0.039], [8.427, 7.528, 0.193], [9.031, 0.01, 6.583], [8.294, 0.933, 9.641], [8.261, 4.079, 8.819], [1.501, 2.669, 8.271], [1.394, 9.848, 9.98], [2.334, 1.484, 1.144], [10.152, 1.823, 0.808], [10.203, 5.666, 9.811], [7.545, 8.052, 5.997], [6.453, 7.224, 3.662], [0.869, 3.021, 2.777], [2.676, 10.412, 4.318], [6.287, 5.417, 7.048], [3.151, 1.453, 6.448], [1.172, 8.343, 4.202], [7.475, 2.7, 0.975], [5.014, 1.528, 0.722], [8.549, 1.328, 4.307], [5.1, 7.416, 5.91], [9.274, 4.612, 4.779], [0.715, 0.23, 2.705], [3.604, 1.376, 9.107], [9.424, 2.539, 6.501]], "Si": [[3.498, 1.93, 0.146], [8.474, 8.029, 9.099], [8.411, 1.343, 5.948], [10.14, 3.918, 6.023], [0.884, 1.644, 1.902], [2.618, 0.007, 5.957], [2.167, 7.029, 4.6], [3.783, 7.878, 6.85], [6.04, 2.453, 1.714], [4.215, 4.729, 0.71], [4.237, 7.248, 9.868], [7.542, 8.181, 4.391], [1.775, 9.579, 3.233], [1.664, 8.545, 0.345], [3.657, 7.497, 2.045], [9.243, 5.28, 8.456], [7.537, 0.597, 3.272], [2.995, 2.269, 7.821], [5.099, 6.807, 4.431], [4.266, 4.605, 3.101], [9.735, 6.605, 0.59], [8.535, 1.442, 0.668], [1.59, 3.953, 3.927]], "Ti": [[9.834, 5.926, 3.648], [6.549, 7.11, 7.39]]}}, "structure_relaxed_by_dft": {"cubic_cell_side_angstrom": 10.485, "positions_angstrom": {"La": [[10.439, 0.7, 8.632], [6.269, 3.298, 7.888], [10.129, 8.513, 6.298], [6.441, 9.635, 0.304], [2.009, 5.206, 8.13]], "N": [[3.718, 7.472, 3.751], [3.557, 5.717, 1.913], [2.471, 6.993, 6.261], [5.216, 3.885, 1.881], [2.491, 8.766, 1.845], [8.147, 6.548, 8.31], [10.298, 5.112, 7.25], [8.033, 0.175, 1.812], [4.821, 7.935, 0.788], [1.283, 5.725, 3.867], [4.646, 7.515, 8.254]], "O": [[9.799, 8.708, 8.566], [9.362, 5.71, 1.879], [3.758, 3.689, 7.683], [6.164, 1.552, 3.119], [7.069, 8.797, 8.813], [9.083, 7.701, 3.976], [1.12, 3.601, 5.445], [2.562, 7.357, 9.947], [0.453, 7.571, 0.904], [3.727, 9.477, 6.606], [5.081, 5.229, 4.345], [4.665, 5.587, 9.915], [6.929, 1.773, 6.447], [3.168, 3.648, 3.775], [1.219, 10.201, 6.573], [7.101, 9.673, 4.103], [3.328, 3.562, 0.025], [8.486, 7.64, 0.207], [9.046, 0.09, 6.629], [8.319, 0.826, 9.75], [8.278, 3.879, 8.777], [1.434, 2.662, 8.246], [1.305, 9.82, 10.008], [2.28, 1.518, 1.103], [10.117, 1.822, 0.898], [10.115, 5.628, 9.819], [7.666, 7.92, 6.016], [6.504, 7.237, 3.647], [0.865, 3.002, 2.862], [2.767, 10.396, 4.309], [6.297, 5.346, 6.929], [3.161, 1.483, 6.439], [1.217, 8.361, 4.182], [7.43, 2.628, 0.998], [4.98, 1.507, 0.731], [8.519, 1.348, 4.321], [5.16, 7.492, 5.87], [9.33, 4.741, 4.696], [0.765, 0.234, 2.739], [3.57, 1.405, 9.088], [9.399, 2.638, 6.409]], "Si": [[3.484, 1.938, 0.134], [8.449, 8.005, 9.068], [8.406, 1.408, 5.958], [10.106, 4.021, 5.995], [0.88, 1.653, 1.939], [2.672, 0.022, 5.95], [2.215, 7.048, 4.566], [3.837, 7.89, 6.827], [6.005, 2.403, 1.75], [4.237, 4.722, 0.715], [4.247, 7.222, 9.841], [7.569, 8.172, 4.432], [1.85, 9.588, 3.219], [1.653, 8.519, 0.337], [3.68, 7.494, 2.011], [9.139, 5.188, 8.5], [7.499, 0.572, 3.34], [2.939, 2.302, 7.809], [5.138, 6.84, 4.406], [4.265, 4.615, 3.103], [9.712, 6.607, 0.58], [8.523, 1.387, 0.758], [1.6, 3.987, 3.949]], "Ti": [[9.87, 6.039, 3.574], [6.535, 6.993, 7.378]]}}, "run_times": ["a learned potential's quench at 7 K/ps in LAMMPS, 4 melts to a run, 4 runs (398 to 401 atoms): 4,393 to 4,802 s each on 4 vCPUs (AMD EPYC).", "a learned potential's quench of 6 small cells in LAMMPS (80 atoms): 281 s on 4 vCPUs (AMD EPYC).", "r²SCAN relaxation, 6 runs (77 to 82 atoms): 53 to 91 s each on 16 vCPUs (AMD EPYC).", "r²SCAN single point, 6 runs (77 to 82 atoms): 7 to 11 s each on 16 vCPUs (AMD EPYC, Intel Xeon).", "HSE06 single point, 6 runs (77 to 82 atoms): 14 to 24 s each on 16 vCPUs (AMD EPYC)."]}